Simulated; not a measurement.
{"formula": "BaAt3", "space_group": "P2_1/m", "property": "orbital make-up of the electronic states", "method": {"name": "r²SCAN+rVV10, with Löwdin's projections of the states", "program": "our DFT code", "known_error": "In our tests on 61 crystals, our DFT code and VASP agreed within 0.05 eV on a centre and 1 point on a share nine times in ten, but another choice of orbitals often changes a share by 10 to 60% of itself, and typically moves a centre by 0.1 eV, or by 0.3 for an early metal's d and 0.7 for a metal's p."}, "notes": ["Our DFT code projects the states on free atoms' orbitals, made orthogonal by Löwdin's method, and our own script averages over energy, so counts and shares are approximate.", "A shell's centre is the mean energy of the middle 80% of its filled states, over all its element's atoms, and its marks are the means around their 10% and 90% points. Its count includes its share of the bonds, so a formally empty shell has one too.", "Energies are from the Fermi level, and states are counted down to −17 eV. A shell may have gaps between its marks, so its centre is a mean and needn't be a level. Weight in a distant band can pull a mark far out, and the centre too.", "Densities of states are of both spins, and are converged to about 5%, except beside narrow peaks and in dips. Those at the Fermi level are averaged over about 0.1 eV, so beside a steep edge they take in its tail.", "The rest of the states lies in shells that aren't named, such as most elements' outer s, or in no orbital, as between the atoms. Most metals' empty p shells aren't projected on, so their neighbours' counts and shares take in part of that weight.", "The empty d shell of Ba is projected on for the shares, and not for the counts.", "The d shell of Ba is wide enough to take in part of the neighbours' states, so its weight at the Fermi level can be too high.", "These states are calculated without spin–orbit coupling, which would split At 6p and Ba 5p.", "The remaining notes are on the crystal's structure and ground state.", "Nearly all the compounds of At from which the hull is built are copies of like elements' compounds, so a missing competing phase is likelier than usual.", "Spin–orbit coupling, left out unless a result names it, is strong in At. In our r²SCAN tests it raised four astatides' formation energies by 0.2 eV per At atom, lowered KAtF₄'s by as much, and narrowed the astatides' gaps by up to 0.9 eV."], "values": {"filled_shells": {"Ba 5p": {"electrons_per_atom": 6.0, "centre_eV": -13.47, "lower_mark_eV": -13.8, "upper_mark_eV": -13.3}, "At 6p": {"electrons_per_atom": 5.5, "centre_eV": -2.36, "lower_mark_eV": -3.8, "upper_mark_eV": -1.4}}, "states_at_the_fermi_level_per_eV_per_atom": 0.12, "mean_states_per_eV_per_atom_in_ranges_from_the_fermi_level": {"−1.5 to 0 eV": 0.35, "−0.3 to 0 eV": 0.12, "0 to 0.3 eV": 0.12, "0 to 1.5 eV": 0.17}, "shares_at_the_fermi_level_percent": {"At 6p": 94, "Ba 5d": 2, "the rest": 4}, "states_at_the_fermi_level_per_eV_per_atom_of_its_element": {"Ba 5d": 0.008, "At 6p": 0.14}}, "structure": {"cell": {"a": 6.744, "b": 5.085, "c": 10.992, "beta": 98.81}, "sites": [["Ba", "2e", 0.2058, 0.25, 0.3226], ["At", "2e", 0.0913, 0.25, 0.8556], ["At", "2e", 0.5872, 0.25, 0.8558], ["At", "2e", 0.7362, 0.25, 0.4442]], "relaxed_in": "r²SCAN+rVV10", "starting_structure": "a guess, made by putting other elements into another crystal's structure, with its cell estimated from like compounds, by learned potentials and a fit to DFT's volumes"}, "ground_state": {"method": "r²SCAN+rVV10", "program": "our DFT code", "energy_above_hull_meV_per_atom": 4, "magnetic_order": "none"}, "notes_on_the_results": {"notes": ["Within 1.5 eV of the Fermi level the density of states, per eV and atom and averaged over about 0.1 eV, is highest (2.61) at the lower end of that range. Within 1.5 eV of the Fermi level it is lowest (0.080) at the upper end of that range.", "The remaining notes are on the crystal's structure and ground state.", "Spin–orbit coupling takes the ground state's density of states at the Fermi level from 0.12 to 0.14 per eV per atom."]}, "run_times": {"this_property": ["Our DFT code, r²SCAN+rVV10 single point with density of states, 2 runs (8 atoms, 168 k-points, 780-point k-mesh for the density of states): 92 s to 1.7 min each on 16 vCPUs (Intel Xeon).", "Of these, the runs added for the analysis of the shells (methods run: r²SCAN+rVV10) used 25 vCPU-minutes.", "Of these, the runs added for the analysis of the Fermi level (methods run: r²SCAN+rVV10) used 27 vCPU-minutes.", "A calculation may also rest on runs that weren't added for it."]}}